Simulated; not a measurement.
{"series": "Thermal ALD on Mo(111) with N2H4", "what_changes": "the metal's precursor", "about": "These values are gathered from the members' own records, and the series may have further members that aren't given here. A pair of members is compared in the methods that have both. The methods disagree on it if two put it in opposite orders, each by more than any stated margin, and it's otherwise too close to tell if one is within that margin. Signs are counted likewise. A percentage is null where the mean size is within the margin. Agreement between methods doesn't show that they're right.", "quantities": [{"quantity": "the lowest temperature at which the film grows, limited or not, in K", "methods_and_checks": ["Our own mean-field simulations of thermal ALD on one face of the film, every 25 °C from 50 to 650 °C, with rate constants from plane-wave DFT: rev-vdW-DF2's structures and vibrations, and each functional's single points. Doses are 10 Pa of the precursor for 2 s and 100 Pa of each co-reactant for 10 s. optB88-vdW is close kin to rev-vdW-DF2, and RPBE has no dispersion, which can give a molecule a false barrier to landing. The model has only the film's own surface and buries free carbon only where a quantity says so, so it can miss the decomposition that ends a real window. It assumes that by-products never return, so that an uphill cycle can run, that a dose of Si or B limits itself, and that just one layer of a compound film can react in a cycle, and mixes freely. It also assumes that H and a co-reactant's own species don't crowd the precursor's, though in DFT's layers they do. Many windows rest on that, so a note gives rev-vdW-DF2's value with shared crowding where it differs. Each cycle has its own list of steps, whose choice can change a carbon-bearing precursor's growth hundreds of times, and decide whether there is any. A full layer can jam, since a step's products need their whole size in it, which can give a false lack of growth. Growth can be very sensitive to those sizes: making one residue 7% smaller cut one cycle's a hundredfold, and giving fragments that differ only in H their own sizes, in place of one, moved some onsets by over 200 K, in several functionals alike. Growth counts as the film's where it's near its composition, the precursor doesn't go on depositing with its residues, and no one foreign solid stays favoured, with over one atom a nm² of its foreign elements on the face, through all the doses (in unlimited growth, the precursor's) of the last cycle, or of most of the last ones where they swing. One usually is after some dose, so a real film may be impure. Growth doesn't count as self-limited where a longer dose of the precursor, or of a co-reactant with Al or Zn, was found to raise the deposit steeply, to several layers. All four functionals put every checked deposition from a halide, a carbonyl or RuO4 too far uphill, by about half of its enthalpy's mean size, so a lack of growth, or etching, may be false even where they agree. This model missed our pass mark against published processes (70% of each outcome right, and temperatures within 50 K, better than guessing their median and 75% in order). So did an earlier version, whose cases guided its changes. It ran at its own doses, on flat faces, and is fitted to no case, but wasn't built blind to any. Growth counted, self-limited or not, at any temperature that the paper tried, unless one foreign solid stayed favoured. The figures are rev-vdW-DF2's. Its new cases are too few for a pass. Of 6 processes that grew the metal, it grew it in 3, but all of those are just old cases with one more dose. In 6 that grew an oxide or a nitride, it grew no metal, but nothing else either. For 7 precursors, its temperatures of decomposition were a mean 219 K from the published ones (42% of the absolute temperature; +162 K with its sign), or 120 K (23%; +40 K) if their carbon can become graphite, against 85 K for guessing their median. Many of the published ones are only upper bounds, and one is disputed. On the old cases, which are no test of the changes, it grew the metal in 19 of the 24 that did (RPBE in 4, and rev-vdW-DF2 in 2 if every adsorbate crowds every other), and wrongly in 3 of the 11 that didn't. It was off by 78 K (16%; +58 K) in 18 lowest reported temperatures of growth, against 47 K for guessing, and by 267 K (50%; +255 K) in 8 of decomposition, or 126 K (24%; +37 K) with graphite, against 86 K. Temperatures outside 50 to 650 °C count as those ends, and without graphite 9 of the 15 precursors didn't decompose below 650 °C. Most of the processes that grew the metal burn the ligands of Ru, Rh or Ir, and none confirms the model's growth from a chloride, or of a silicide or an aluminide. The model also missed our pass mark on published processes for Co, Cu, Ni, Pt, W and four nitrides, with no silicide or aluminide among them. They were listed beforehand, but the model was then changed after runs on closely related cycles, and a few weren't calculated. In rev-vdW-DF2 it grew the metal in 13 of 15 that did (7 if every adsorbate crowds every other, and 4 in RPBE), though two of those were only a Cu precursor's own decomposition. The count stayed at 13 until more of nitrogen's steps were added, which made it 14, but that came after these results had been seen, so the gain is no test. It grew the metal in just 2 of 12 more that had been set aside as poorer tests. It grew a conducting nitride in 2 of 10 that did, and only from 450 °C. Of 28 that gave an oxide, another nitride or nothing, it wrongly grew the conductor in 11 (4 with that crowding), and nothing in 14. With O₂ or O₃ as the only co-reactant, all 12 processes of Co, Cu, Ni and W really gave oxides, but it gave the metal in 7. It was off by a mean 122 K (23% of the absolute temperature; +89 K with its sign) in 11 lowest reported temperatures of growth, most of all on the nitrides, against 79 K for guessing their median. In 11 temperatures of decomposition, many only bounds and none on Cu or Ni, it was off by 264 K (51%; +264 K), or 135 K (26%; +84 K) with graphite, against 66 K. Those figures count as 650 °C the 2 that didn't grow below that, and the 7 that didn't decompose (1 with graphite)."], "members": [{"member": "Mo((CH3)3CN)2(N(CH3)2)2", "note": "None up to 923 K in rev-vdW-DF2, r²SCAN+rVV10, optB88-vdW and RPBE. The cycles already deposit from 898 K in optB88-vdW (solid Mo2C), and only the favouring of that solid keeps this from counting. How much of it would form wasn't calculated. The precursor's carbon has no sink in the model's main runs, so any that stays shuts the face, and limits the growth by assumption. A lack of deposition by the precursor alone, or a window's upper end, is therefore no sign that it's stable. In the other limit, if its carbon can also become graphite with no barrier, which may be too easy, the precursor alone first goes on depositing at 225 °C in rev-vdW-DF2. Only bare C atoms and chains become graphite, so any other fragments can jam the face, and delay that by over 100 K. Near or below the simulated amounts of N*, DFT's layers rebuild the face or react, so their saturation is unsure, and a real face may go on reacting."}, {"member": "Mo(C6H6)2", "note": "None up to 923 K in rev-vdW-DF2, r²SCAN+rVV10, optB88-vdW and RPBE. The precursor's carbon has no sink in the model's main runs, so any that stays shuts the face, and limits the growth by assumption. A lack of deposition by the precursor alone, or a window's upper end, is therefore no sign that it's stable. In the other limit, if its carbon can also become graphite with no barrier, which may be too easy, the precursor alone first goes on depositing at 250 °C in rev-vdW-DF2. Only bare C atoms and chains become graphite, so any other fragments can jam the face, and delay that by over 100 K. Near or below the simulated amounts of N*, DFT's layers rebuild the face or react, so their saturation is unsure, and a real face may go on reacting."}, {"member": "Mo(CH2CHCH2)Cp(CO)2", "note": "None up to 923 K in rev-vdW-DF2, r²SCAN+rVV10, optB88-vdW and RPBE. The cycles already deposit from 923 K in optB88-vdW (solid Mo2C) and 873 K in RPBE (solid Mo2C), and only the favouring of that solid keeps this from counting. How much of it would form wasn't calculated. As the precursor lands, a ligand already lets go of much of its hold on the metal, so its binding includes that, and its first barriers aren't those of the whole molecule. Whether a search finds such a form is partly chance, and can make similar precursors' binding differ by over 2 eV. The precursor's carbon has no sink in the model's main runs, so any that stays shuts the face, and limits the growth by assumption. A lack of deposition by the precursor alone, or a window's upper end, is therefore no sign that it's stable. In the other limit, if its carbon can also become graphite with no barrier, which may be too easy, the precursor alone first goes on depositing at 150 °C in rev-vdW-DF2. Only bare C atoms and chains become graphite, so any other fragments can jam the face, and delay that by over 100 K. Near or below the simulated amounts of N*, DFT's layers rebuild the face or react, so their saturation is unsure, and a real face may go on reacting."}, {"member": "Mo(CO)6", "note": "None up to 923 K in rev-vdW-DF2, r²SCAN+rVV10, optB88-vdW and RPBE. The cycles already deposit from 923 K in rev-vdW-DF2 (solid MoC), 898 K in optB88-vdW (solid MoC) and 573 K in RPBE (solid Mo2C), and only the favouring of that solid keeps this from counting. How much of it would form wasn't calculated. The precursor's carbon has no sink in the model's main runs, so any that stays shuts the face, and limits the growth by assumption. A lack of deposition by the precursor alone, or a window's upper end, is therefore no sign that it's stable. In the other limit, if its carbon can also become graphite with no barrier, which may be too easy, the precursor alone first goes on depositing at 100 °C in rev-vdW-DF2. Only bare C atoms and chains become graphite, so any other fragments can jam the face, and delay that by over 100 K. In r²SCAN+rVV10 the equations couldn't be integrated at some temperatures up to 400 °C, which count as giving no growth. Growth counts as self-limited at 200 °C in optB88-vdW, though it's unlimited at a lower temperature. Only thresholds tell the two apart, so it may still rise in step with the dose. Near or below the simulated amounts of N*, DFT's layers rebuild the face or react, so their saturation is unsure, and a real face may go on reacting."}, {"member": "Mo(N(CH3)2)4", "note": "None up to 923 K in rev-vdW-DF2, r²SCAN+rVV10, optB88-vdW and RPBE. The cycles already deposit from 923 K in optB88-vdW (solid Mo2C), and only the favouring of that solid keeps this from counting. How much of it would form wasn't calculated. The precursor's carbon has no sink in the model's main runs, so any that stays shuts the face, and limits the growth by assumption. A lack of deposition by the precursor alone, or a window's upper end, is therefore no sign that it's stable. In the other limit, if its carbon can also become graphite with no barrier, which may be too easy, the precursor alone first goes on depositing at 225 °C in rev-vdW-DF2. Only bare C atoms and chains become graphite, so any other fragments can jam the face, and delay that by over 100 K. Near or below the simulated amounts of N*, DFT's layers rebuild the face or react, so their saturation is unsure, and a real face may go on reacting."}, {"member": "Mo(PhEt)2", "note": "None up to 923 K in rev-vdW-DF2, r²SCAN+rVV10, optB88-vdW and RPBE. How much of it would form wasn't calculated. As the precursor lands, a ligand already lets go of much of its hold on the metal, so its binding includes that, and its first barriers aren't those of the whole molecule. Whether a search finds such a form is partly chance, and can make similar precursors' binding differ by over 2 eV. The precursor's carbon has no sink in the model's main runs, so any that stays shuts the face, and limits the growth by assumption. A lack of deposition by the precursor alone, or a window's upper end, is therefore no sign that it's stable. In the other limit, if its carbon can also become graphite with no barrier, which may be too easy, the precursor alone first goes on depositing at 50 °C in rev-vdW-DF2. Only bare C atoms and chains become graphite, so any other fragments can jam the face, and delay that by over 100 K. Growth counts as self-limited at 400 to 425 °C in rev-vdW-DF2; 100 and 425 to 475 °C in r²SCAN+rVV10, though it's unlimited at a lower temperature. Only thresholds tell the two apart, so it may still rise in step with the dose. At 350 °C in optB88-vdW, where no growth is given, Mo starts to deposit within 200 more cycles, though perhaps not as the pure film. A functional was run so long at one temperature at most, so growth may start late at others too. Near or below the simulated amounts of N*, DFT's layers rebuild the face or react, so their saturation is unsure, and a real face may go on reacting."}, {"member": "MoCl4", "note": "At 350 °C rev-vdW-DF2 favours solid MoCl2 after MoCl4, by 0.15 eV an atom; and MoN after N2H4, by 0.20 eV an atom. The model keeps such atoms on top, for another dose to remove, so a real film may be less pure, or that solid. Up to 400 °C the film is etched as MoCl3 in only some functionals (375 to 400 °C in RPBE), so that may be their error. At 375 °C that gas's vapour pressure is about 1e-4 Pa in rev-vdW-DF2, 1e-5 Pa in r²SCAN+rVV10, 1e-5 Pa in optB88-vdW and 1e8 Pa in RPBE. Near or below the simulated amounts of N*, DFT's layers rebuild the face or react, so their saturation is unsure, and a real face may go on reacting.", "rev-vdW-DF2": 573.0, "r²SCAN+rVV10": 623.0, "optB88-vdW": 623.0, "RPBE": 498.0}, {"member": "MoCl5", "note": "None up to 923 K in rev-vdW-DF2, r²SCAN+rVV10, optB88-vdW and RPBE. Near or below the simulated amounts of Cl* and N*, DFT's layers rebuild the face or react, so their saturation is unsure, and a real face may go on reacting."}, {"member": "MoCp(CO)2(NO)", "note": "None up to 923 K in rev-vdW-DF2, r²SCAN+rVV10, optB88-vdW and RPBE. The cycles already deposit from 898 K in optB88-vdW (solid Mo2C) and 848 K in RPBE (solid Mo2C), and only the favouring of that solid keeps this from counting. How much of it would form wasn't calculated. As the precursor lands, a ligand already lets go of much of its hold on the metal, so its binding includes that, and its first barriers aren't those of the whole molecule. Whether a search finds such a form is partly chance, and can make similar precursors' binding differ by over 2 eV. The precursor's carbon has no sink in the model's main runs, so any that stays shuts the face, and limits the growth by assumption. A lack of deposition by the precursor alone, or a window's upper end, is therefore no sign that it's stable. In the other limit, if its carbon can also become graphite with no barrier, which may be too easy, the precursor alone first goes on depositing at 300 °C in rev-vdW-DF2. Only bare C atoms and chains become graphite, so any other fragments can jam the face, and delay that by over 100 K. Near or below the simulated amounts of N*, DFT's layers rebuild the face or react, so their saturation is unsure, and a real face may go on reacting."}, {"member": "MoF6", "note": "None up to 923 K in rev-vdW-DF2, r²SCAN+rVV10, optB88-vdW and RPBE. Near or below the simulated amounts of F* and N*, DFT's layers rebuild the face or react, so their saturation is unsure, and a real face may go on reacting."}, {"member": "MoH2Cp2", "note": "None up to 923 K in rev-vdW-DF2, r²SCAN+rVV10, optB88-vdW and RPBE. The cycles already deposit from 898 K in RPBE (solid Mo2C), and only the favouring of that solid keeps this from counting. How much of it would form wasn't calculated. As the precursor lands, a ligand already lets go of much of its hold on the metal, so its binding includes that, and its first barriers aren't those of the whole molecule. Whether a search finds such a form is partly chance, and can make similar precursors' binding differ by over 2 eV. The precursor's carbon has no sink in the model's main runs, so any that stays shuts the face, and limits the growth by assumption. A lack of deposition by the precursor alone, or a window's upper end, is therefore no sign that it's stable. In the other limit, if its carbon can also become graphite with no barrier, which may be too easy, the precursor alone first goes on depositing at 125 °C in rev-vdW-DF2. Only bare C atoms and chains become graphite, so any other fragments can jam the face, and delay that by over 100 K. Near or below the simulated amounts of N*, DFT's layers rebuild the face or react, so their saturation is unsure, and a real face may go on reacting."}, {"member": "MoO2(acac)2", "note": "None up to 923 K in rev-vdW-DF2, r²SCAN+rVV10, optB88-vdW and RPBE. The cycles already deposit from 923 K in optB88-vdW (solid Mo2C) and 848 K in RPBE (solid Mo2C), and only the favouring of that solid keeps this from counting. How much of it would form wasn't calculated. As the precursor lands, a ligand already lets go of much of its hold on the metal, so its binding includes that, and its first barriers aren't those of the whole molecule. Whether a search finds such a form is partly chance, and can make similar precursors' binding differ by over 2 eV. The precursor's carbon has no sink in the model's main runs, so any that stays shuts the face, and limits the growth by assumption. A lack of deposition by the precursor alone, or a window's upper end, is therefore no sign that it's stable. In the other limit, if its carbon can also become graphite with no barrier, which may be too easy, the precursor alone first goes on depositing at 475 °C in rev-vdW-DF2. Only bare C atoms and chains become graphite, so any other fragments can jam the face, and delay that by over 100 K. Near or below the simulated amounts of N*, DFT's layers rebuild the face or react, so their saturation is unsure, and a real face may go on reacting."}, {"member": "MoO2Br2", "note": "None up to 923 K in rev-vdW-DF2, optB88-vdW and RPBE. With shared crowding, 598 K. The cycles already deposit from 698 K in rev-vdW-DF2 (solid MoO2), 748 K in r²SCAN+rVV10 (solid MoO2) and 723 K in optB88-vdW (solid MoO2), and only the favouring of that solid keeps this from counting. How much of it would form wasn't calculated. MoO2Br leaves as fast as its vapour pressure in the model allows at 525 to 550 °C in r²SCAN+rVV10; 500 to 525 °C in optB88-vdW. That rate is an upper bound, and the pressure can be several powers of ten off, so any etching, onset or end of growth there is unsure. In rev-vdW-DF2 at 250 to 650 °C the cycles leave over 1.5 units of adsorbed oxide on each nm². Its crowding is from DFT's layers, which from 5 or 6 units a nm² are two storeys of linked oxide, so a real face may go on oxidising. Those curves are unsure among O*, and any oxyhalides keep their footprints. Near or below the simulated amounts of N*, DFT's layers rebuild the face or react, so their saturation is unsure, and a real face may go on reacting.", "r²SCAN+rVV10": 848.0}, {"member": "MoO2Cl2", "note": "None up to 923 K in r²SCAN+rVV10 and RPBE. With shared crowding, 598 K. The cycles already deposit from 773 K in optB88-vdW (solid MoO2), and only the favouring of that solid keeps this from counting. How much of it would form wasn't calculated. At 550 °C rev-vdW-DF2 favours solid MoO2 after MoO2Cl2, by 0.20 eV an atom; and Mo2N after N2H4, by 0.10 eV an atom. The model keeps such atoms on top, for another dose to remove, so a real film may be less pure, or that solid. MoO2Cl leaves as fast as its vapour pressure in the model allows at 500 °C in r²SCAN+rVV10. That rate is an upper bound, and the pressure can be several powers of ten off, so any etching, onset or end of growth there is unsure. In rev-vdW-DF2 at 125 to 650 °C the cycles leave over 1.5 units of adsorbed oxide on each nm². Its crowding is from DFT's layers, which from 5 or 6 units a nm² are two storeys of linked oxide, so a real face may go on oxidising. Those curves are unsure among O*, and any oxyhalides keep their footprints. Near or below the simulated amounts of N*, DFT's layers rebuild the face or react, so their saturation is unsure, and a real face may go on reacting.", "rev-vdW-DF2": 823.0, "optB88-vdW": 823.0}, {"member": "MoO2I2", "note": "None up to 923 K in rev-vdW-DF2 and RPBE. The cycles already deposit from 748 K in r²SCAN+rVV10 (solid MoO2), and only the favouring of that solid keeps this from counting. How much of it would form wasn't calculated. MoO2I or MoO3 leaves as fast as its vapour pressure in the model allows at 500 to 550 and 650 °C in rev-vdW-DF2; 550 °C in r²SCAN+rVV10; 525 to 650 °C in optB88-vdW. That rate is an upper bound, and the pressure can be several powers of ten off, so any etching, onset or end of growth there is unsure. In rev-vdW-DF2 MoO2I2's dose is over 10,000 times its vapour pressure at 50 to 75 °C, so it would probably just condense there. The model doesn't let it, so any growth there may be false. In rev-vdW-DF2 at 225 to 650 °C the cycles leave over 1.5 units of adsorbed oxide on each nm². Its crowding is from DFT's layers, which from 5 or 6 units a nm² are two storeys of linked oxide, so a real face may go on oxidising. Those curves are unsure among O*, and any oxyhalides keep their footprints. Near or below the simulated amounts of N*, DFT's layers rebuild the face or react, so their saturation is unsure, and a real face may go on reacting.", "r²SCAN+rVV10": 873.0, "optB88-vdW": 898.0}, {"member": "MoOCl4", "note": "None up to 923 K in rev-vdW-DF2, r²SCAN+rVV10, optB88-vdW and RPBE. Near or below the simulated amounts of N*, DFT's layers rebuild the face or react, so their saturation is unsure, and a real face may go on reacting."}], "agreement": {"margin": 25.0, "all methods but RPBE": {"on_each_member's_sign": {"agree": 3, "disagree": 0}, "on_each_pair's_order": {"agree": 2, "disagree": 0}}, "all methods": {"on_each_member's_sign": {"agree": 3, "disagree": 0}, "on_each_pair's_order": {"agree": 2, "disagree": 0}}, "optB88-vdW against r²SCAN+rVV10": {"on_each_member's_sign": {"agree": 2, "disagree": 0}, "on_each_pair's_order": {"agree": 1, "disagree": 0}, "mean_difference": 12.5, "mean_absolute_difference_as_percent_of_the_mean_size": 1.7, "mean_absolute_difference_in_changes_between_members_as_percent_of_their_mean_size": 10.0}}}, {"quantity": "the lowest temperature at which the precursor by itself goes on depositing its metal, or a carbide, nitride, oxide or phosphide of it, in K", "methods_and_checks": ["Our own mean-field simulations of thermal ALD on one face of the film, every 25 °C from 50 to 650 °C, with rate constants from plane-wave DFT: rev-vdW-DF2's structures and vibrations, and each functional's single points. Doses are 10 Pa of the precursor for 2 s and 100 Pa of each co-reactant for 10 s. optB88-vdW is close kin to rev-vdW-DF2, and RPBE has no dispersion, which can give a molecule a false barrier to landing. The model has only the film's own surface and buries free carbon only where a quantity says so, so it can miss the decomposition that ends a real window. It assumes that by-products never return, so that an uphill cycle can run, that a dose of Si or B limits itself, and that just one layer of a compound film can react in a cycle, and mixes freely. It also assumes that H and a co-reactant's own species don't crowd the precursor's, though in DFT's layers they do. Many windows rest on that, so a note gives rev-vdW-DF2's value with shared crowding where it differs. Each cycle has its own list of steps, whose choice can change a carbon-bearing precursor's growth hundreds of times, and decide whether there is any. A full layer can jam, since a step's products need their whole size in it, which can give a false lack of growth. Growth can be very sensitive to those sizes: making one residue 7% smaller cut one cycle's a hundredfold, and giving fragments that differ only in H their own sizes, in place of one, moved some onsets by over 200 K, in several functionals alike. Growth counts as the film's where it's near its composition, the precursor doesn't go on depositing with its residues, and no one foreign solid stays favoured, with over one atom a nm² of its foreign elements on the face, through all the doses (in unlimited growth, the precursor's) of the last cycle, or of most of the last ones where they swing. One usually is after some dose, so a real film may be impure. Growth doesn't count as self-limited where a longer dose of the precursor, or of a co-reactant with Al or Zn, was found to raise the deposit steeply, to several layers. All four functionals put every checked deposition from a halide, a carbonyl or RuO4 too far uphill, by about half of its enthalpy's mean size, so a lack of growth, or etching, may be false even where they agree. This model missed our pass mark against published processes (70% of each outcome right, and temperatures within 50 K, better than guessing their median and 75% in order). So did an earlier version, whose cases guided its changes. It ran at its own doses, on flat faces, and is fitted to no case, but wasn't built blind to any. Growth counted, self-limited or not, at any temperature that the paper tried, unless one foreign solid stayed favoured. The figures are rev-vdW-DF2's. Its new cases are too few for a pass. Of 6 processes that grew the metal, it grew it in 3, but all of those are just old cases with one more dose. In 6 that grew an oxide or a nitride, it grew no metal, but nothing else either. For 7 precursors, its temperatures of decomposition were a mean 219 K from the published ones (42% of the absolute temperature; +162 K with its sign), or 120 K (23%; +40 K) if their carbon can become graphite, against 85 K for guessing their median. Many of the published ones are only upper bounds, and one is disputed. On the old cases, which are no test of the changes, it grew the metal in 19 of the 24 that did (RPBE in 4, and rev-vdW-DF2 in 2 if every adsorbate crowds every other), and wrongly in 3 of the 11 that didn't. It was off by 78 K (16%; +58 K) in 18 lowest reported temperatures of growth, against 47 K for guessing, and by 267 K (50%; +255 K) in 8 of decomposition, or 126 K (24%; +37 K) with graphite, against 86 K. Temperatures outside 50 to 650 °C count as those ends, and without graphite 9 of the 15 precursors didn't decompose below 650 °C. Most of the processes that grew the metal burn the ligands of Ru, Rh or Ir, and none confirms the model's growth from a chloride, or of a silicide or an aluminide. The model also missed our pass mark on published processes for Co, Cu, Ni, Pt, W and four nitrides, with no silicide or aluminide among them. They were listed beforehand, but the model was then changed after runs on closely related cycles, and a few weren't calculated. In rev-vdW-DF2 it grew the metal in 13 of 15 that did (7 if every adsorbate crowds every other, and 4 in RPBE), though two of those were only a Cu precursor's own decomposition. The count stayed at 13 until more of nitrogen's steps were added, which made it 14, but that came after these results had been seen, so the gain is no test. It grew the metal in just 2 of 12 more that had been set aside as poorer tests. It grew a conducting nitride in 2 of 10 that did, and only from 450 °C. Of 28 that gave an oxide, another nitride or nothing, it wrongly grew the conductor in 11 (4 with that crowding), and nothing in 14. With O₂ or O₃ as the only co-reactant, all 12 processes of Co, Cu, Ni and W really gave oxides, but it gave the metal in 7. It was off by a mean 122 K (23% of the absolute temperature; +89 K with its sign) in 11 lowest reported temperatures of growth, most of all on the nitrides, against 79 K for guessing their median. In 11 temperatures of decomposition, many only bounds and none on Cu or Ni, it was off by 264 K (51%; +264 K), or 135 K (26%; +84 K) with graphite, against 66 K. Those figures count as 650 °C the 2 that didn't grow below that, and the 7 that didn't decompose (1 with graphite)."], "members": [{"member": "Mo((CH3)3CN)2(N(CH3)2)2", "note": "No temperature can be given in rev-vdW-DF2, r²SCAN+rVV10, optB88-vdW and RPBE. With shared crowding, 498 K. The precursor's carbon has no sink in the model's main runs, so any that stays shuts the face, and limits the growth by assumption. A lack of deposition by the precursor alone, or a window's upper end, is therefore no sign that it's stable. In the other limit, if its carbon can also become graphite with no barrier, which may be too easy, the precursor alone first goes on depositing at 225 °C in rev-vdW-DF2. Only bare C atoms and chains become graphite, so any other fragments can jam the face, and delay that by over 100 K. Near or below the simulated amounts of N*, DFT's layers rebuild the face or react, so their saturation is unsure, and a real face may go on reacting."}, {"member": "Mo(C6H6)2", "note": "No temperature can be given in rev-vdW-DF2, r²SCAN+rVV10, optB88-vdW and RPBE. The precursor's carbon has no sink in the model's main runs, so any that stays shuts the face, and limits the growth by assumption. A lack of deposition by the precursor alone, or a window's upper end, is therefore no sign that it's stable. In the other limit, if its carbon can also become graphite with no barrier, which may be too easy, the precursor alone first goes on depositing at 250 °C in rev-vdW-DF2. Only bare C atoms and chains become graphite, so any other fragments can jam the face, and delay that by over 100 K."}, {"member": "Mo(CH2CHCH2)Cp(CO)2", "note": "No temperature can be given in rev-vdW-DF2, r²SCAN+rVV10, optB88-vdW and RPBE. As the precursor lands, a ligand already lets go of much of its hold on the metal, so its binding includes that, and its first barriers aren't those of the whole molecule. Whether a search finds such a form is partly chance, and can make similar precursors' binding differ by over 2 eV. The precursor's carbon has no sink in the model's main runs, so any that stays shuts the face, and limits the growth by assumption. A lack of deposition by the precursor alone, or a window's upper end, is therefore no sign that it's stable. In the other limit, if its carbon can also become graphite with no barrier, which may be too easy, the precursor alone first goes on depositing at 150 °C in rev-vdW-DF2. Only bare C atoms and chains become graphite, so any other fragments can jam the face, and delay that by over 100 K."}, {"member": "Mo(CO)6", "note": "The precursor's carbon has no sink in the model's main runs, so any that stays shuts the face, and limits the growth by assumption. A lack of deposition by the precursor alone, or a window's upper end, is therefore no sign that it's stable. In the other limit, if its carbon can also become graphite with no barrier, which may be too easy, the precursor alone first goes on depositing at 100 °C in rev-vdW-DF2. Only bare C atoms and chains become graphite, so any other fragments can jam the face, and delay that by over 100 K. In r²SCAN+rVV10 the equations couldn't be integrated at some temperatures up to 400 °C, which count as giving no growth.", "rev-vdW-DF2": 373.0, "r²SCAN+rVV10": 373.0, "optB88-vdW": 373.0, "RPBE": 498.0}, {"member": "Mo(N(CH3)2)4", "note": "No temperature can be given in rev-vdW-DF2, r²SCAN+rVV10, optB88-vdW and RPBE. With shared crowding, 448 K. The precursor's carbon has no sink in the model's main runs, so any that stays shuts the face, and limits the growth by assumption. A lack of deposition by the precursor alone, or a window's upper end, is therefore no sign that it's stable. In the other limit, if its carbon can also become graphite with no barrier, which may be too easy, the precursor alone first goes on depositing at 225 °C in rev-vdW-DF2. Only bare C atoms and chains become graphite, so any other fragments can jam the face, and delay that by over 100 K. Near or below the simulated amounts of N*, DFT's layers rebuild the face or react, so their saturation is unsure, and a real face may go on reacting."}, {"member": "Mo(PhEt)2", "note": "No temperature can be given in RPBE. Perhaps lower in rev-vdW-DF2 and r²SCAN+rVV10. As the precursor lands, a ligand already lets go of much of its hold on the metal, so its binding includes that, and its first barriers aren't those of the whole molecule. Whether a search finds such a form is partly chance, and can make similar precursors' binding differ by over 2 eV. The precursor's carbon has no sink in the model's main runs, so any that stays shuts the face, and limits the growth by assumption. A lack of deposition by the precursor alone, or a window's upper end, is therefore no sign that it's stable. In the other limit, if its carbon can also become graphite with no barrier, which may be too easy, the precursor alone first goes on depositing at 50 °C in rev-vdW-DF2. Only bare C atoms and chains become graphite, so any other fragments can jam the face, and delay that by over 100 K."}, {"member": "MoCl4", "note": "None up to 923 K in rev-vdW-DF2, r²SCAN+rVV10, optB88-vdW and RPBE."}, {"member": "MoCl5", "note": "None up to 923 K in rev-vdW-DF2, r²SCAN+rVV10, optB88-vdW and RPBE. Near or below the simulated amounts of Cl*, DFT's layers rebuild the face or react, so their saturation is unsure, and a real face may go on reacting."}, {"member": "MoCp(CO)2(NO)", "note": "No temperature can be given in rev-vdW-DF2, r²SCAN+rVV10, optB88-vdW and RPBE. As the precursor lands, a ligand already lets go of much of its hold on the metal, so its binding includes that, and its first barriers aren't those of the whole molecule. Whether a search finds such a form is partly chance, and can make similar precursors' binding differ by over 2 eV. The precursor's carbon has no sink in the model's main runs, so any that stays shuts the face, and limits the growth by assumption. A lack of deposition by the precursor alone, or a window's upper end, is therefore no sign that it's stable. In the other limit, if its carbon can also become graphite with no barrier, which may be too easy, the precursor alone first goes on depositing at 300 °C in rev-vdW-DF2. Only bare C atoms and chains become graphite, so any other fragments can jam the face, and delay that by over 100 K. Near or below the simulated amounts of N*, DFT's layers rebuild the face or react, so their saturation is unsure, and a real face may go on reacting."}, {"member": "MoF6", "note": "None up to 923 K in rev-vdW-DF2, r²SCAN+rVV10, optB88-vdW and RPBE. Near or below the simulated amounts of F*, DFT's layers rebuild the face or react, so their saturation is unsure, and a real face may go on reacting."}, {"member": "MoH2Cp2", "note": "No temperature can be given in rev-vdW-DF2, r²SCAN+rVV10, optB88-vdW and RPBE. As the precursor lands, a ligand already lets go of much of its hold on the metal, so its binding includes that, and its first barriers aren't those of the whole molecule. Whether a search finds such a form is partly chance, and can make similar precursors' binding differ by over 2 eV. The precursor's carbon has no sink in the model's main runs, so any that stays shuts the face, and limits the growth by assumption. A lack of deposition by the precursor alone, or a window's upper end, is therefore no sign that it's stable. In the other limit, if its carbon can also become graphite with no barrier, which may be too easy, the precursor alone first goes on depositing at 125 °C in rev-vdW-DF2. Only bare C atoms and chains become graphite, so any other fragments can jam the face, and delay that by over 100 K."}, {"member": "MoO2(acac)2", "note": "No temperature can be given in rev-vdW-DF2, r²SCAN+rVV10, optB88-vdW and RPBE. As the precursor lands, a ligand already lets go of much of its hold on the metal, so its binding includes that, and its first barriers aren't those of the whole molecule. Whether a search finds such a form is partly chance, and can make similar precursors' binding differ by over 2 eV. The precursor's carbon has no sink in the model's main runs, so any that stays shuts the face, and limits the growth by assumption. A lack of deposition by the precursor alone, or a window's upper end, is therefore no sign that it's stable. In the other limit, if its carbon can also become graphite with no barrier, which may be too easy, the precursor alone first goes on depositing at 475 °C in rev-vdW-DF2. Only bare C atoms and chains become graphite, so any other fragments can jam the face, and delay that by over 100 K."}, {"member": "MoO2Br2", "note": "None up to 923 K in RPBE. MoO2Br leaves as fast as its vapour pressure in the model allows at 525 to 550 °C in r²SCAN+rVV10; 500 to 525 °C in optB88-vdW. That rate is an upper bound, and the pressure can be several powers of ten off, so any etching, onset or end of growth there is unsure. In rev-vdW-DF2 at 250 to 650 °C the cycles leave over 1.5 units of adsorbed oxide on each nm². Its crowding is from DFT's layers, which from 5 or 6 units a nm² are two storeys of linked oxide, so a real face may go on oxidising. Those curves are unsure among O*, and any oxyhalides keep their footprints. ", "rev-vdW-DF2": 748.0, "r²SCAN+rVV10": 898.0, "optB88-vdW": 773.0}, {"member": "MoO2Cl2", "note": "None up to 923 K in rev-vdW-DF2, r²SCAN+rVV10, optB88-vdW and RPBE. MoO2Cl leaves as fast as its vapour pressure in the model allows at 500 °C in r²SCAN+rVV10. That rate is an upper bound, and the pressure can be several powers of ten off, so any etching, onset or end of growth there is unsure. In rev-vdW-DF2 at 125 to 650 °C the cycles leave over 1.5 units of adsorbed oxide on each nm². Its crowding is from DFT's layers, which from 5 or 6 units a nm² are two storeys of linked oxide, so a real face may go on oxidising. Those curves are unsure among O*, and any oxyhalides keep their footprints. "}, {"member": "MoO2I2", "note": "None up to 923 K in RPBE. MoO2I or MoO3 leaves as fast as its vapour pressure in the model allows at 550 and 650 °C in rev-vdW-DF2; 550 to 650 °C in optB88-vdW. That rate is an upper bound, and the pressure can be several powers of ten off, so any etching, onset or end of growth there is unsure. In rev-vdW-DF2 MoO2I2's dose is over 10,000 times its vapour pressure at 50 to 75 °C, so it would probably just condense there. The model doesn't let it, so any growth there may be false. In rev-vdW-DF2 at 225 to 650 °C the cycles leave over 1.5 units of adsorbed oxide on each nm². Its crowding is from DFT's layers, which from 5 or 6 units a nm² are two storeys of linked oxide, so a real face may go on oxidising. Those curves are unsure among O*, and any oxyhalides keep their footprints. ", "rev-vdW-DF2": 523.0, "r²SCAN+rVV10": 573.0, "optB88-vdW": 498.0}, {"member": "MoOCl4", "note": "None up to 923 K in rev-vdW-DF2, r²SCAN+rVV10, optB88-vdW and RPBE."}]}, {"quantity": "the lowest temperature at which one dose of the precursor by itself leaves a C atom a nm² in broken ligands, in K", "methods_and_checks": ["Our own mean-field simulations of thermal ALD on one face of the film, every 25 °C from 50 to 650 °C, with rate constants from plane-wave DFT: rev-vdW-DF2's structures and vibrations, and each functional's single points. Doses are 10 Pa of the precursor for 2 s and 100 Pa of each co-reactant for 10 s. optB88-vdW is close kin to rev-vdW-DF2, and RPBE has no dispersion, which can give a molecule a false barrier to landing. The model has only the film's own surface and buries free carbon only where a quantity says so, so it can miss the decomposition that ends a real window. It assumes that by-products never return, so that an uphill cycle can run, that a dose of Si or B limits itself, and that just one layer of a compound film can react in a cycle, and mixes freely. It also assumes that H and a co-reactant's own species don't crowd the precursor's, though in DFT's layers they do. Many windows rest on that, so a note gives rev-vdW-DF2's value with shared crowding where it differs. Each cycle has its own list of steps, whose choice can change a carbon-bearing precursor's growth hundreds of times, and decide whether there is any. A full layer can jam, since a step's products need their whole size in it, which can give a false lack of growth. Growth can be very sensitive to those sizes: making one residue 7% smaller cut one cycle's a hundredfold, and giving fragments that differ only in H their own sizes, in place of one, moved some onsets by over 200 K, in several functionals alike. Growth counts as the film's where it's near its composition, the precursor doesn't go on depositing with its residues, and no one foreign solid stays favoured, with over one atom a nm² of its foreign elements on the face, through all the doses (in unlimited growth, the precursor's) of the last cycle, or of most of the last ones where they swing. One usually is after some dose, so a real film may be impure. Growth doesn't count as self-limited where a longer dose of the precursor, or of a co-reactant with Al or Zn, was found to raise the deposit steeply, to several layers. All four functionals put every checked deposition from a halide, a carbonyl or RuO4 too far uphill, by about half of its enthalpy's mean size, so a lack of growth, or etching, may be false even where they agree. This model missed our pass mark against published processes (70% of each outcome right, and temperatures within 50 K, better than guessing their median and 75% in order). So did an earlier version, whose cases guided its changes. It ran at its own doses, on flat faces, and is fitted to no case, but wasn't built blind to any. Growth counted, self-limited or not, at any temperature that the paper tried, unless one foreign solid stayed favoured. The figures are rev-vdW-DF2's. Its new cases are too few for a pass. Of 6 processes that grew the metal, it grew it in 3, but all of those are just old cases with one more dose. In 6 that grew an oxide or a nitride, it grew no metal, but nothing else either. For 7 precursors, its temperatures of decomposition were a mean 219 K from the published ones (42% of the absolute temperature; +162 K with its sign), or 120 K (23%; +40 K) if their carbon can become graphite, against 85 K for guessing their median. Many of the published ones are only upper bounds, and one is disputed. On the old cases, which are no test of the changes, it grew the metal in 19 of the 24 that did (RPBE in 4, and rev-vdW-DF2 in 2 if every adsorbate crowds every other), and wrongly in 3 of the 11 that didn't. It was off by 78 K (16%; +58 K) in 18 lowest reported temperatures of growth, against 47 K for guessing, and by 267 K (50%; +255 K) in 8 of decomposition, or 126 K (24%; +37 K) with graphite, against 86 K. Temperatures outside 50 to 650 °C count as those ends, and without graphite 9 of the 15 precursors didn't decompose below 650 °C. Most of the processes that grew the metal burn the ligands of Ru, Rh or Ir, and none confirms the model's growth from a chloride, or of a silicide or an aluminide. The model also missed our pass mark on published processes for Co, Cu, Ni, Pt, W and four nitrides, with no silicide or aluminide among them. They were listed beforehand, but the model was then changed after runs on closely related cycles, and a few weren't calculated. In rev-vdW-DF2 it grew the metal in 13 of 15 that did (7 if every adsorbate crowds every other, and 4 in RPBE), though two of those were only a Cu precursor's own decomposition. The count stayed at 13 until more of nitrogen's steps were added, which made it 14, but that came after these results had been seen, so the gain is no test. It grew the metal in just 2 of 12 more that had been set aside as poorer tests. It grew a conducting nitride in 2 of 10 that did, and only from 450 °C. Of 28 that gave an oxide, another nitride or nothing, it wrongly grew the conductor in 11 (4 with that crowding), and nothing in 14. With O₂ or O₃ as the only co-reactant, all 12 processes of Co, Cu, Ni and W really gave oxides, but it gave the metal in 7. It was off by a mean 122 K (23% of the absolute temperature; +89 K with its sign) in 11 lowest reported temperatures of growth, most of all on the nitrides, against 79 K for guessing their median. In 11 temperatures of decomposition, many only bounds and none on Cu or Ni, it was off by 264 K (51%; +264 K), or 135 K (26%; +84 K) with graphite, against 66 K. Those figures count as 650 °C the 2 that didn't grow below that, and the 7 that didn't decompose (1 with graphite)."], "members": [{"member": "Mo((CH3)3CN)2(N(CH3)2)2", "note": "None up to 923 K in RPBE. Perhaps lower in rev-vdW-DF2, r²SCAN+rVV10 and optB88-vdW. The precursor's carbon has no sink in the model's main runs, so any that stays shuts the face, and limits the growth by assumption. A lack of deposition by the precursor alone, or a window's upper end, is therefore no sign that it's stable. In the other limit, if its carbon can also become graphite with no barrier, which may be too easy, the precursor alone first goes on depositing at 225 °C in rev-vdW-DF2. Only bare C atoms and chains become graphite, so any other fragments can jam the face, and delay that by over 100 K. Near or below the simulated amounts of N*, DFT's layers rebuild the face or react, so their saturation is unsure, and a real face may go on reacting."}, {"member": "Mo(C6H6)2", "note": "None up to 923 K in RPBE. Perhaps lower in rev-vdW-DF2, r²SCAN+rVV10 and optB88-vdW. The precursor's carbon has no sink in the model's main runs, so any that stays shuts the face, and limits the growth by assumption. A lack of deposition by the precursor alone, or a window's upper end, is therefore no sign that it's stable. In the other limit, if its carbon can also become graphite with no barrier, which may be too easy, the precursor alone first goes on depositing at 250 °C in rev-vdW-DF2. Only bare C atoms and chains become graphite, so any other fragments can jam the face, and delay that by over 100 K."}, {"member": "Mo(CH2CHCH2)Cp(CO)2", "note": "Perhaps lower in rev-vdW-DF2, r²SCAN+rVV10, optB88-vdW and RPBE. As the precursor lands, a ligand already lets go of much of its hold on the metal, so its binding includes that, and its first barriers aren't those of the whole molecule. Whether a search finds such a form is partly chance, and can make similar precursors' binding differ by over 2 eV. The precursor's carbon has no sink in the model's main runs, so any that stays shuts the face, and limits the growth by assumption. A lack of deposition by the precursor alone, or a window's upper end, is therefore no sign that it's stable. In the other limit, if its carbon can also become graphite with no barrier, which may be too easy, the precursor alone first goes on depositing at 150 °C in rev-vdW-DF2. Only bare C atoms and chains become graphite, so any other fragments can jam the face, and delay that by over 100 K."}, {"member": "Mo(CO)6", "note": "The precursor's carbon has no sink in the model's main runs, so any that stays shuts the face, and limits the growth by assumption. A lack of deposition by the precursor alone, or a window's upper end, is therefore no sign that it's stable. In the other limit, if its carbon can also become graphite with no barrier, which may be too easy, the precursor alone first goes on depositing at 100 °C in rev-vdW-DF2. Only bare C atoms and chains become graphite, so any other fragments can jam the face, and delay that by over 100 K. In r²SCAN+rVV10 the equations couldn't be integrated at some temperatures up to 400 °C, which count as giving no growth.", "rev-vdW-DF2": 373.0, "r²SCAN+rVV10": 373.0, "optB88-vdW": 373.0}, {"member": "Mo(N(CH3)2)4", "note": "Perhaps lower in rev-vdW-DF2, r²SCAN+rVV10, optB88-vdW and RPBE. The precursor's carbon has no sink in the model's main runs, so any that stays shuts the face, and limits the growth by assumption. A lack of deposition by the precursor alone, or a window's upper end, is therefore no sign that it's stable. In the other limit, if its carbon can also become graphite with no barrier, which may be too easy, the precursor alone first goes on depositing at 225 °C in rev-vdW-DF2. Only bare C atoms and chains become graphite, so any other fragments can jam the face, and delay that by over 100 K. Near or below the simulated amounts of N*, DFT's layers rebuild the face or react, so their saturation is unsure, and a real face may go on reacting."}, {"member": "Mo(PhEt)2", "note": "None up to 923 K in RPBE. Perhaps lower in rev-vdW-DF2, r²SCAN+rVV10 and optB88-vdW. As the precursor lands, a ligand already lets go of much of its hold on the metal, so its binding includes that, and its first barriers aren't those of the whole molecule. Whether a search finds such a form is partly chance, and can make similar precursors' binding differ by over 2 eV. The precursor's carbon has no sink in the model's main runs, so any that stays shuts the face, and limits the growth by assumption. A lack of deposition by the precursor alone, or a window's upper end, is therefore no sign that it's stable. In the other limit, if its carbon can also become graphite with no barrier, which may be too easy, the precursor alone first goes on depositing at 50 °C in rev-vdW-DF2. Only bare C atoms and chains become graphite, so any other fragments can jam the face, and delay that by over 100 K."}, {"member": "MoCp(CO)2(NO)", "note": "As the precursor lands, a ligand already lets go of much of its hold on the metal, so its binding includes that, and its first barriers aren't those of the whole molecule. Whether a search finds such a form is partly chance, and can make similar precursors' binding differ by over 2 eV. The precursor's carbon has no sink in the model's main runs, so any that stays shuts the face, and limits the growth by assumption. A lack of deposition by the precursor alone, or a window's upper end, is therefore no sign that it's stable. In the other limit, if its carbon can also become graphite with no barrier, which may be too easy, the precursor alone first goes on depositing at 300 °C in rev-vdW-DF2. Only bare C atoms and chains become graphite, so any other fragments can jam the face, and delay that by over 100 K. Near or below the simulated amounts of N*, DFT's layers rebuild the face or react, so their saturation is unsure, and a real face may go on reacting.", "rev-vdW-DF2": 373.0, "RPBE": 423.0}, {"member": "MoH2Cp2", "note": "Perhaps lower in rev-vdW-DF2, r²SCAN+rVV10, optB88-vdW and RPBE. With shared crowding, 373 K. As the precursor lands, a ligand already lets go of much of its hold on the metal, so its binding includes that, and its first barriers aren't those of the whole molecule. Whether a search finds such a form is partly chance, and can make similar precursors' binding differ by over 2 eV. The precursor's carbon has no sink in the model's main runs, so any that stays shuts the face, and limits the growth by assumption. A lack of deposition by the precursor alone, or a window's upper end, is therefore no sign that it's stable. In the other limit, if its carbon can also become graphite with no barrier, which may be too easy, the precursor alone first goes on depositing at 125 °C in rev-vdW-DF2. Only bare C atoms and chains become graphite, so any other fragments can jam the face, and delay that by over 100 K."}, {"member": "MoO2(acac)2", "note": "Perhaps lower in rev-vdW-DF2, r²SCAN+rVV10, optB88-vdW and RPBE. As the precursor lands, a ligand already lets go of much of its hold on the metal, so its binding includes that, and its first barriers aren't those of the whole molecule. Whether a search finds such a form is partly chance, and can make similar precursors' binding differ by over 2 eV. The precursor's carbon has no sink in the model's main runs, so any that stays shuts the face, and limits the growth by assumption. A lack of deposition by the precursor alone, or a window's upper end, is therefore no sign that it's stable. In the other limit, if its carbon can also become graphite with no barrier, which may be too easy, the precursor alone first goes on depositing at 475 °C in rev-vdW-DF2. Only bare C atoms and chains become graphite, so any other fragments can jam the face, and delay that by over 100 K."}]}, {"quantity": "the lowest temperature at which the precursor by itself goes on depositing if its carbon can also become graphite with no barrier, in K", "methods_and_checks": ["Our own mean-field simulations of thermal ALD on one face of the film, every 25 °C from 50 to 650 °C, with rate constants from plane-wave DFT: rev-vdW-DF2's structures and vibrations, and each functional's single points. Doses are 10 Pa of the precursor for 2 s and 100 Pa of each co-reactant for 10 s. optB88-vdW is close kin to rev-vdW-DF2, and RPBE has no dispersion, which can give a molecule a false barrier to landing. The model has only the film's own surface and buries free carbon only where a quantity says so, so it can miss the decomposition that ends a real window. It assumes that by-products never return, so that an uphill cycle can run, that a dose of Si or B limits itself, and that just one layer of a compound film can react in a cycle, and mixes freely. It also assumes that H and a co-reactant's own species don't crowd the precursor's, though in DFT's layers they do. Many windows rest on that, so a note gives rev-vdW-DF2's value with shared crowding where it differs. Each cycle has its own list of steps, whose choice can change a carbon-bearing precursor's growth hundreds of times, and decide whether there is any. A full layer can jam, since a step's products need their whole size in it, which can give a false lack of growth. Growth can be very sensitive to those sizes: making one residue 7% smaller cut one cycle's a hundredfold, and giving fragments that differ only in H their own sizes, in place of one, moved some onsets by over 200 K, in several functionals alike. Growth counts as the film's where it's near its composition, the precursor doesn't go on depositing with its residues, and no one foreign solid stays favoured, with over one atom a nm² of its foreign elements on the face, through all the doses (in unlimited growth, the precursor's) of the last cycle, or of most of the last ones where they swing. One usually is after some dose, so a real film may be impure. Growth doesn't count as self-limited where a longer dose of the precursor, or of a co-reactant with Al or Zn, was found to raise the deposit steeply, to several layers. All four functionals put every checked deposition from a halide, a carbonyl or RuO4 too far uphill, by about half of its enthalpy's mean size, so a lack of growth, or etching, may be false even where they agree. This model missed our pass mark against published processes (70% of each outcome right, and temperatures within 50 K, better than guessing their median and 75% in order). So did an earlier version, whose cases guided its changes. It ran at its own doses, on flat faces, and is fitted to no case, but wasn't built blind to any. Growth counted, self-limited or not, at any temperature that the paper tried, unless one foreign solid stayed favoured. The figures are rev-vdW-DF2's. Its new cases are too few for a pass. Of 6 processes that grew the metal, it grew it in 3, but all of those are just old cases with one more dose. In 6 that grew an oxide or a nitride, it grew no metal, but nothing else either. For 7 precursors, its temperatures of decomposition were a mean 219 K from the published ones (42% of the absolute temperature; +162 K with its sign), or 120 K (23%; +40 K) if their carbon can become graphite, against 85 K for guessing their median. Many of the published ones are only upper bounds, and one is disputed. On the old cases, which are no test of the changes, it grew the metal in 19 of the 24 that did (RPBE in 4, and rev-vdW-DF2 in 2 if every adsorbate crowds every other), and wrongly in 3 of the 11 that didn't. It was off by 78 K (16%; +58 K) in 18 lowest reported temperatures of growth, against 47 K for guessing, and by 267 K (50%; +255 K) in 8 of decomposition, or 126 K (24%; +37 K) with graphite, against 86 K. Temperatures outside 50 to 650 °C count as those ends, and without graphite 9 of the 15 precursors didn't decompose below 650 °C. Most of the processes that grew the metal burn the ligands of Ru, Rh or Ir, and none confirms the model's growth from a chloride, or of a silicide or an aluminide. The model also missed our pass mark on published processes for Co, Cu, Ni, Pt, W and four nitrides, with no silicide or aluminide among them. They were listed beforehand, but the model was then changed after runs on closely related cycles, and a few weren't calculated. In rev-vdW-DF2 it grew the metal in 13 of 15 that did (7 if every adsorbate crowds every other, and 4 in RPBE), though two of those were only a Cu precursor's own decomposition. The count stayed at 13 until more of nitrogen's steps were added, which made it 14, but that came after these results had been seen, so the gain is no test. It grew the metal in just 2 of 12 more that had been set aside as poorer tests. It grew a conducting nitride in 2 of 10 that did, and only from 450 °C. Of 28 that gave an oxide, another nitride or nothing, it wrongly grew the conductor in 11 (4 with that crowding), and nothing in 14. With O₂ or O₃ as the only co-reactant, all 12 processes of Co, Cu, Ni and W really gave oxides, but it gave the metal in 7. It was off by a mean 122 K (23% of the absolute temperature; +89 K with its sign) in 11 lowest reported temperatures of growth, most of all on the nitrides, against 79 K for guessing their median. In 11 temperatures of decomposition, many only bounds and none on Cu or Ni, it was off by 264 K (51%; +264 K), or 135 K (26%; +84 K) with graphite, against 66 K. Those figures count as 650 °C the 2 that didn't grow below that, and the 7 that didn't decompose (1 with graphite)."], "members": [{"member": "Mo((CH3)3CN)2(N(CH3)2)2", "note": "No temperature can be given in RPBE. The precursor's carbon has no sink in the model's main runs, so any that stays shuts the face, and limits the growth by assumption. A lack of deposition by the precursor alone, or a window's upper end, is therefore no sign that it's stable. In the other limit, if its carbon can also become graphite with no barrier, which may be too easy, the precursor alone first goes on depositing at 225 °C in rev-vdW-DF2. Only bare C atoms and chains become graphite, so any other fragments can jam the face, and delay that by over 100 K. Near or below the simulated amounts of N*, DFT's layers rebuild the face or react, so their saturation is unsure, and a real face may go on reacting.", "rev-vdW-DF2": 498.0, "r²SCAN+rVV10": 523.0, "optB88-vdW": 523.0}, {"member": "Mo(C6H6)2", "note": "No temperature can be given in RPBE. The precursor's carbon has no sink in the model's main runs, so any that stays shuts the face, and limits the growth by assumption. A lack of deposition by the precursor alone, or a window's upper end, is therefore no sign that it's stable. In the other limit, if its carbon can also become graphite with no barrier, which may be too easy, the precursor alone first goes on depositing at 250 °C in rev-vdW-DF2. Only bare C atoms and chains become graphite, so any other fragments can jam the face, and delay that by over 100 K.", "rev-vdW-DF2": 523.0, "r²SCAN+rVV10": 573.0, "optB88-vdW": 498.0}, {"member": "Mo(CH2CHCH2)Cp(CO)2", "note": "No temperature can be given in RPBE. With shared crowding, 448 K. As the precursor lands, a ligand already lets go of much of its hold on the metal, so its binding includes that, and its first barriers aren't those of the whole molecule. Whether a search finds such a form is partly chance, and can make similar precursors' binding differ by over 2 eV. The precursor's carbon has no sink in the model's main runs, so any that stays shuts the face, and limits the growth by assumption. A lack of deposition by the precursor alone, or a window's upper end, is therefore no sign that it's stable. In the other limit, if its carbon can also become graphite with no barrier, which may be too easy, the precursor alone first goes on depositing at 150 °C in rev-vdW-DF2. Only bare C atoms and chains become graphite, so any other fragments can jam the face, and delay that by over 100 K.", "rev-vdW-DF2": 423.0, "r²SCAN+rVV10": 423.0, "optB88-vdW": 423.0}, {"member": "Mo(CO)6", "note": "The precursor's carbon has no sink in the model's main runs, so any that stays shuts the face, and limits the growth by assumption. A lack of deposition by the precursor alone, or a window's upper end, is therefore no sign that it's stable. In the other limit, if its carbon can also become graphite with no barrier, which may be too easy, the precursor alone first goes on depositing at 100 °C in rev-vdW-DF2. Only bare C atoms and chains become graphite, so any other fragments can jam the face, and delay that by over 100 K. In r²SCAN+rVV10 the equations couldn't be integrated at some temperatures up to 400 °C, which count as giving no growth.", "rev-vdW-DF2": 373.0, "r²SCAN+rVV10": 373.0, "optB88-vdW": 373.0, "RPBE": 498.0}, {"member": "Mo(N(CH3)2)4", "note": "No temperature can be given in RPBE. Perhaps lower in optB88-vdW. The precursor's carbon has no sink in the model's main runs, so any that stays shuts the face, and limits the growth by assumption. A lack of deposition by the precursor alone, or a window's upper end, is therefore no sign that it's stable. In the other limit, if its carbon can also become graphite with no barrier, which may be too easy, the precursor alone first goes on depositing at 225 °C in rev-vdW-DF2. Only bare C atoms and chains become graphite, so any other fragments can jam the face, and delay that by over 100 K. Near or below the simulated amounts of N*, DFT's layers rebuild the face or react, so their saturation is unsure, and a real face may go on reacting.", "rev-vdW-DF2": 498.0, "r²SCAN+rVV10": 523.0}, {"member": "Mo(PhEt)2", "note": "No temperature can be given in RPBE. Perhaps lower in rev-vdW-DF2 and r²SCAN+rVV10. As the precursor lands, a ligand already lets go of much of its hold on the metal, so its binding includes that, and its first barriers aren't those of the whole molecule. Whether a search finds such a form is partly chance, and can make similar precursors' binding differ by over 2 eV. The precursor's carbon has no sink in the model's main runs, so any that stays shuts the face, and limits the growth by assumption. A lack of deposition by the precursor alone, or a window's upper end, is therefore no sign that it's stable. In the other limit, if its carbon can also become graphite with no barrier, which may be too easy, the precursor alone first goes on depositing at 50 °C in rev-vdW-DF2. Only bare C atoms and chains become graphite, so any other fragments can jam the face, and delay that by over 100 K."}, {"member": "MoCp(CO)2(NO)", "note": "With shared crowding, 598 K. As the precursor lands, a ligand already lets go of much of its hold on the metal, so its binding includes that, and its first barriers aren't those of the whole molecule. Whether a search finds such a form is partly chance, and can make similar precursors' binding differ by over 2 eV. The precursor's carbon has no sink in the model's main runs, so any that stays shuts the face, and limits the growth by assumption. A lack of deposition by the precursor alone, or a window's upper end, is therefore no sign that it's stable. In the other limit, if its carbon can also become graphite with no barrier, which may be too easy, the precursor alone first goes on depositing at 300 °C in rev-vdW-DF2. Only bare C atoms and chains become graphite, so any other fragments can jam the face, and delay that by over 100 K. Near or below the simulated amounts of N*, DFT's layers rebuild the face or react, so their saturation is unsure, and a real face may go on reacting.", "rev-vdW-DF2": 573.0, "r²SCAN+rVV10": 598.0, "optB88-vdW": 498.0, "RPBE": 673.0}, {"member": "MoH2Cp2", "note": "As the precursor lands, a ligand already lets go of much of its hold on the metal, so its binding includes that, and its first barriers aren't those of the whole molecule. Whether a search finds such a form is partly chance, and can make similar precursors' binding differ by over 2 eV. The precursor's carbon has no sink in the model's main runs, so any that stays shuts the face, and limits the growth by assumption. A lack of deposition by the precursor alone, or a window's upper end, is therefore no sign that it's stable. In the other limit, if its carbon can also become graphite with no barrier, which may be too easy, the precursor alone first goes on depositing at 125 °C in rev-vdW-DF2. Only bare C atoms and chains become graphite, so any other fragments can jam the face, and delay that by over 100 K.", "r²SCAN+rVV10": 423.0, "optB88-vdW": 423.0, "RPBE": 448.0}, {"member": "MoO2(acac)2", "note": "As the precursor lands, a ligand already lets go of much of its hold on the metal, so its binding includes that, and its first barriers aren't those of the whole molecule. Whether a search finds such a form is partly chance, and can make similar precursors' binding differ by over 2 eV. The precursor's carbon has no sink in the model's main runs, so any that stays shuts the face, and limits the growth by assumption. A lack of deposition by the precursor alone, or a window's upper end, is therefore no sign that it's stable. In the other limit, if its carbon can also become graphite with no barrier, which may be too easy, the precursor alone first goes on depositing at 475 °C in rev-vdW-DF2. Only bare C atoms and chains become graphite, so any other fragments can jam the face, and delay that by over 100 K.", "rev-vdW-DF2": 748.0, "r²SCAN+rVV10": 773.0, "optB88-vdW": 548.0, "RPBE": 623.0}]}, {"quantity": "the width of the film's window of self-limited growth up to 400 °C, in K (25 for each temperature in it)", "methods_and_checks": ["Our own mean-field simulations of thermal ALD on one face of the film, every 25 °C from 50 to 650 °C, with rate constants from plane-wave DFT: rev-vdW-DF2's structures and vibrations, and each functional's single points. Doses are 10 Pa of the precursor for 2 s and 100 Pa of each co-reactant for 10 s. optB88-vdW is close kin to rev-vdW-DF2, and RPBE has no dispersion, which can give a molecule a false barrier to landing. The model has only the film's own surface and buries free carbon only where a quantity says so, so it can miss the decomposition that ends a real window. It assumes that by-products never return, so that an uphill cycle can run, that a dose of Si or B limits itself, and that just one layer of a compound film can react in a cycle, and mixes freely. It also assumes that H and a co-reactant's own species don't crowd the precursor's, though in DFT's layers they do. Many windows rest on that, so a note gives rev-vdW-DF2's value with shared crowding where it differs. Each cycle has its own list of steps, whose choice can change a carbon-bearing precursor's growth hundreds of times, and decide whether there is any. A full layer can jam, since a step's products need their whole size in it, which can give a false lack of growth. Growth can be very sensitive to those sizes: making one residue 7% smaller cut one cycle's a hundredfold, and giving fragments that differ only in H their own sizes, in place of one, moved some onsets by over 200 K, in several functionals alike. Growth counts as the film's where it's near its composition, the precursor doesn't go on depositing with its residues, and no one foreign solid stays favoured, with over one atom a nm² of its foreign elements on the face, through all the doses (in unlimited growth, the precursor's) of the last cycle, or of most of the last ones where they swing. One usually is after some dose, so a real film may be impure. Growth doesn't count as self-limited where a longer dose of the precursor, or of a co-reactant with Al or Zn, was found to raise the deposit steeply, to several layers. All four functionals put every checked deposition from a halide, a carbonyl or RuO4 too far uphill, by about half of its enthalpy's mean size, so a lack of growth, or etching, may be false even where they agree. This model missed our pass mark against published processes (70% of each outcome right, and temperatures within 50 K, better than guessing their median and 75% in order). So did an earlier version, whose cases guided its changes. It ran at its own doses, on flat faces, and is fitted to no case, but wasn't built blind to any. Growth counted, self-limited or not, at any temperature that the paper tried, unless one foreign solid stayed favoured. The figures are rev-vdW-DF2's. Its new cases are too few for a pass. Of 6 processes that grew the metal, it grew it in 3, but all of those are just old cases with one more dose. In 6 that grew an oxide or a nitride, it grew no metal, but nothing else either. For 7 precursors, its temperatures of decomposition were a mean 219 K from the published ones (42% of the absolute temperature; +162 K with its sign), or 120 K (23%; +40 K) if their carbon can become graphite, against 85 K for guessing their median. Many of the published ones are only upper bounds, and one is disputed. On the old cases, which are no test of the changes, it grew the metal in 19 of the 24 that did (RPBE in 4, and rev-vdW-DF2 in 2 if every adsorbate crowds every other), and wrongly in 3 of the 11 that didn't. It was off by 78 K (16%; +58 K) in 18 lowest reported temperatures of growth, against 47 K for guessing, and by 267 K (50%; +255 K) in 8 of decomposition, or 126 K (24%; +37 K) with graphite, against 86 K. Temperatures outside 50 to 650 °C count as those ends, and without graphite 9 of the 15 precursors didn't decompose below 650 °C. Most of the processes that grew the metal burn the ligands of Ru, Rh or Ir, and none confirms the model's growth from a chloride, or of a silicide or an aluminide. The model also missed our pass mark on published processes for Co, Cu, Ni, Pt, W and four nitrides, with no silicide or aluminide among them. They were listed beforehand, but the model was then changed after runs on closely related cycles, and a few weren't calculated. In rev-vdW-DF2 it grew the metal in 13 of 15 that did (7 if every adsorbate crowds every other, and 4 in RPBE), though two of those were only a Cu precursor's own decomposition. The count stayed at 13 until more of nitrogen's steps were added, which made it 14, but that came after these results had been seen, so the gain is no test. It grew the metal in just 2 of 12 more that had been set aside as poorer tests. It grew a conducting nitride in 2 of 10 that did, and only from 450 °C. Of 28 that gave an oxide, another nitride or nothing, it wrongly grew the conductor in 11 (4 with that crowding), and nothing in 14. With O₂ or O₃ as the only co-reactant, all 12 processes of Co, Cu, Ni and W really gave oxides, but it gave the metal in 7. It was off by a mean 122 K (23% of the absolute temperature; +89 K with its sign) in 11 lowest reported temperatures of growth, most of all on the nitrides, against 79 K for guessing their median. In 11 temperatures of decomposition, many only bounds and none on Cu or Ni, it was off by 264 K (51%; +264 K), or 135 K (26%; +84 K) with graphite, against 66 K. Those figures count as 650 °C the 2 that didn't grow below that, and the 7 that didn't decompose (1 with graphite)."], "members": [{"member": "Mo((CH3)3CN)2(N(CH3)2)2", "note": "The precursor's carbon has no sink in the model's main runs, so any that stays shuts the face, and limits the growth by assumption. A lack of deposition by the precursor alone, or a window's upper end, is therefore no sign that it's stable. In the other limit, if its carbon can also become graphite with no barrier, which may be too easy, the precursor alone first goes on depositing at 225 °C in rev-vdW-DF2. Only bare C atoms and chains become graphite, so any other fragments can jam the face, and delay that by over 100 K. Near or below the simulated amounts of N*, DFT's layers rebuild the face or react, so their saturation is unsure, and a real face may go on reacting.", "rev-vdW-DF2": 0.0, "r²SCAN+rVV10": 0.0, "optB88-vdW": 0.0, "RPBE": 0.0}, {"member": "Mo(C6H6)2", "note": "The precursor's carbon has no sink in the model's main runs, so any that stays shuts the face, and limits the growth by assumption. A lack of deposition by the precursor alone, or a window's upper end, is therefore no sign that it's stable. In the other limit, if its carbon can also become graphite with no barrier, which may be too easy, the precursor alone first goes on depositing at 250 °C in rev-vdW-DF2. Only bare C atoms and chains become graphite, so any other fragments can jam the face, and delay that by over 100 K. Near or below the simulated amounts of N*, DFT's layers rebuild the face or react, so their saturation is unsure, and a real face may go on reacting.", "rev-vdW-DF2": 0.0, "r²SCAN+rVV10": 0.0, "optB88-vdW": 0.0, "RPBE": 0.0}, {"member": "Mo(CH2CHCH2)Cp(CO)2", "note": "As the precursor lands, a ligand already lets go of much of its hold on the metal, so its binding includes that, and its first barriers aren't those of the whole molecule. Whether a search finds such a form is partly chance, and can make similar precursors' binding differ by over 2 eV. The precursor's carbon has no sink in the model's main runs, so any that stays shuts the face, and limits the growth by assumption. A lack of deposition by the precursor alone, or a window's upper end, is therefore no sign that it's stable. In the other limit, if its carbon can also become graphite with no barrier, which may be too easy, the precursor alone first goes on depositing at 150 °C in rev-vdW-DF2. Only bare C atoms and chains become graphite, so any other fragments can jam the face, and delay that by over 100 K. Near or below the simulated amounts of N*, DFT's layers rebuild the face or react, so their saturation is unsure, and a real face may go on reacting.", "rev-vdW-DF2": 0.0, "r²SCAN+rVV10": 0.0, "optB88-vdW": 0.0, "RPBE": 0.0}, {"member": "Mo(CO)6", "note": "The precursor's carbon has no sink in the model's main runs, so any that stays shuts the face, and limits the growth by assumption. A lack of deposition by the precursor alone, or a window's upper end, is therefore no sign that it's stable. In the other limit, if its carbon can also become graphite with no barrier, which may be too easy, the precursor alone first goes on depositing at 100 °C in rev-vdW-DF2. Only bare C atoms and chains become graphite, so any other fragments can jam the face, and delay that by over 100 K. In r²SCAN+rVV10 the equations couldn't be integrated at some temperatures up to 400 °C, which count as giving no growth. Growth counts as self-limited at 200 °C in optB88-vdW, though it's unlimited at a lower temperature. Only thresholds tell the two apart, so it may still rise in step with the dose. Near or below the simulated amounts of N*, DFT's layers rebuild the face or react, so their saturation is unsure, and a real face may go on reacting.", "rev-vdW-DF2": 0.0, "r²SCAN+rVV10": 0.0, "optB88-vdW": 0.0, "RPBE": 0.0}, {"member": "Mo(N(CH3)2)4", "note": "The precursor's carbon has no sink in the model's main runs, so any that stays shuts the face, and limits the growth by assumption. A lack of deposition by the precursor alone, or a window's upper end, is therefore no sign that it's stable. In the other limit, if its carbon can also become graphite with no barrier, which may be too easy, the precursor alone first goes on depositing at 225 °C in rev-vdW-DF2. Only bare C atoms and chains become graphite, so any other fragments can jam the face, and delay that by over 100 K. Near or below the simulated amounts of N*, DFT's layers rebuild the face or react, so their saturation is unsure, and a real face may go on reacting.", "rev-vdW-DF2": 0.0, "r²SCAN+rVV10": 0.0, "optB88-vdW": 0.0, "RPBE": 0.0}, {"member": "Mo(PhEt)2", "note": "As the precursor lands, a ligand already lets go of much of its hold on the metal, so its binding includes that, and its first barriers aren't those of the whole molecule. Whether a search finds such a form is partly chance, and can make similar precursors' binding differ by over 2 eV. The precursor's carbon has no sink in the model's main runs, so any that stays shuts the face, and limits the growth by assumption. A lack of deposition by the precursor alone, or a window's upper end, is therefore no sign that it's stable. In the other limit, if its carbon can also become graphite with no barrier, which may be too easy, the precursor alone first goes on depositing at 50 °C in rev-vdW-DF2. Only bare C atoms and chains become graphite, so any other fragments can jam the face, and delay that by over 100 K. Growth counts as self-limited at 400 to 425 °C in rev-vdW-DF2; 100 and 425 to 475 °C in r²SCAN+rVV10, though it's unlimited at a lower temperature. Only thresholds tell the two apart, so it may still rise in step with the dose. At 350 °C in optB88-vdW, where no growth is given, Mo starts to deposit within 200 more cycles, though perhaps not as the pure film. A functional was run so long at one temperature at most, so growth may start late at others too. Near or below the simulated amounts of N*, DFT's layers rebuild the face or react, so their saturation is unsure, and a real face may go on reacting.", "rev-vdW-DF2": 0.0, "r²SCAN+rVV10": 0.0, "optB88-vdW": 0.0, "RPBE": 0.0}, {"member": "MoCl4", "note": "With shared crowding, 100 K. At 350 °C rev-vdW-DF2 favours solid MoCl2 after MoCl4, by 0.15 eV an atom; and MoN after N2H4, by 0.20 eV an atom. The model keeps such atoms on top, for another dose to remove, so a real film may be less pure, or that solid. Up to 400 °C the film is etched as MoCl3 in only some functionals (375 to 400 °C in RPBE), so that may be their error. At 375 °C that gas's vapour pressure is about 1e-4 Pa in rev-vdW-DF2, 1e-5 Pa in r²SCAN+rVV10, 1e-5 Pa in optB88-vdW and 1e8 Pa in RPBE. Near or below the simulated amounts of N*, DFT's layers rebuild the face or react, so their saturation is unsure, and a real face may go on reacting.", "rev-vdW-DF2": 125.0, "r²SCAN+rVV10": 75.0, "optB88-vdW": 75.0, "RPBE": 150.0}, {"member": "MoCl5", "note": "Near or below the simulated amounts of Cl* and N*, DFT's layers rebuild the face or react, so their saturation is unsure, and a real face may go on reacting.", "rev-vdW-DF2": 0.0, "r²SCAN+rVV10": 0.0, "optB88-vdW": 0.0, "RPBE": 0.0}, {"member": "MoCp(CO)2(NO)", "note": "As the precursor lands, a ligand already lets go of much of its hold on the metal, so its binding includes that, and its first barriers aren't those of the whole molecule. Whether a search finds such a form is partly chance, and can make similar precursors' binding differ by over 2 eV. The precursor's carbon has no sink in the model's main runs, so any that stays shuts the face, and limits the growth by assumption. A lack of deposition by the precursor alone, or a window's upper end, is therefore no sign that it's stable. In the other limit, if its carbon can also become graphite with no barrier, which may be too easy, the precursor alone first goes on depositing at 300 °C in rev-vdW-DF2. Only bare C atoms and chains become graphite, so any other fragments can jam the face, and delay that by over 100 K. Near or below the simulated amounts of N*, DFT's layers rebuild the face or react, so their saturation is unsure, and a real face may go on reacting.", "rev-vdW-DF2": 0.0, "r²SCAN+rVV10": 0.0, "optB88-vdW": 0.0, "RPBE": 0.0}, {"member": "MoF6", "note": "Near or below the simulated amounts of F* and N*, DFT's layers rebuild the face or react, so their saturation is unsure, and a real face may go on reacting.", "rev-vdW-DF2": 0.0, "r²SCAN+rVV10": 0.0, "optB88-vdW": 0.0, "RPBE": 0.0}, {"member": "MoH2Cp2", "note": "As the precursor lands, a ligand already lets go of much of its hold on the metal, so its binding includes that, and its first barriers aren't those of the whole molecule. Whether a search finds such a form is partly chance, and can make similar precursors' binding differ by over 2 eV. The precursor's carbon has no sink in the model's main runs, so any that stays shuts the face, and limits the growth by assumption. A lack of deposition by the precursor alone, or a window's upper end, is therefore no sign that it's stable. In the other limit, if its carbon can also become graphite with no barrier, which may be too easy, the precursor alone first goes on depositing at 125 °C in rev-vdW-DF2. Only bare C atoms and chains become graphite, so any other fragments can jam the face, and delay that by over 100 K. Near or below the simulated amounts of N*, DFT's layers rebuild the face or react, so their saturation is unsure, and a real face may go on reacting.", "rev-vdW-DF2": 0.0, "r²SCAN+rVV10": 0.0, "optB88-vdW": 0.0, "RPBE": 0.0}, {"member": "MoO2(acac)2", "note": "As the precursor lands, a ligand already lets go of much of its hold on the metal, so its binding includes that, and its first barriers aren't those of the whole molecule. Whether a search finds such a form is partly chance, and can make similar precursors' binding differ by over 2 eV. The precursor's carbon has no sink in the model's main runs, so any that stays shuts the face, and limits the growth by assumption. A lack of deposition by the precursor alone, or a window's upper end, is therefore no sign that it's stable. In the other limit, if its carbon can also become graphite with no barrier, which may be too easy, the precursor alone first goes on depositing at 475 °C in rev-vdW-DF2. Only bare C atoms and chains become graphite, so any other fragments can jam the face, and delay that by over 100 K. Near or below the simulated amounts of N*, DFT's layers rebuild the face or react, so their saturation is unsure, and a real face may go on reacting.", "rev-vdW-DF2": 0.0, "r²SCAN+rVV10": 0.0, "optB88-vdW": 0.0, "RPBE": 0.0}, {"member": "MoO2Br2", "note": "With shared crowding, 100 K. MoO2Br leaves as fast as its vapour pressure in the model allows at 525 to 550 °C in r²SCAN+rVV10; 500 to 525 °C in optB88-vdW. That rate is an upper bound, and the pressure can be several powers of ten off, so any etching, onset or end of growth there is unsure. In rev-vdW-DF2 at 250 to 650 °C the cycles leave over 1.5 units of adsorbed oxide on each nm². Its crowding is from DFT's layers, which from 5 or 6 units a nm² are two storeys of linked oxide, so a real face may go on oxidising. Those curves are unsure among O*, and any oxyhalides keep their footprints. Near or below the simulated amounts of N*, DFT's layers rebuild the face or react, so their saturation is unsure, and a real face may go on reacting.", "rev-vdW-DF2": 0.0, "r²SCAN+rVV10": 0.0, "optB88-vdW": 0.0, "RPBE": 0.0}, {"member": "MoO2Cl2", "note": "With shared crowding, 100 K. MoO2Cl leaves as fast as its vapour pressure in the model allows at 500 °C in r²SCAN+rVV10. That rate is an upper bound, and the pressure can be several powers of ten off, so any etching, onset or end of growth there is unsure. In rev-vdW-DF2 at 125 to 650 °C the cycles leave over 1.5 units of adsorbed oxide on each nm². Its crowding is from DFT's layers, which from 5 or 6 units a nm² are two storeys of linked oxide, so a real face may go on oxidising. Those curves are unsure among O*, and any oxyhalides keep their footprints. Near or below the simulated amounts of N*, DFT's layers rebuild the face or react, so their saturation is unsure, and a real face may go on reacting.", "rev-vdW-DF2": 0.0, "r²SCAN+rVV10": 0.0, "optB88-vdW": 0.0, "RPBE": 0.0}, {"member": "MoO2I2", "note": "MoO2I or MoO3 leaves as fast as its vapour pressure in the model allows at 500 to 550 and 650 °C in rev-vdW-DF2; 550 °C in r²SCAN+rVV10; 525 to 650 °C in optB88-vdW. That rate is an upper bound, and the pressure can be several powers of ten off, so any etching, onset or end of growth there is unsure. In rev-vdW-DF2 MoO2I2's dose is over 10,000 times its vapour pressure at 50 to 75 °C, so it would probably just condense there. The model doesn't let it, so any growth there may be false. In rev-vdW-DF2 at 225 to 650 °C the cycles leave over 1.5 units of adsorbed oxide on each nm². Its crowding is from DFT's layers, which from 5 or 6 units a nm² are two storeys of linked oxide, so a real face may go on oxidising. Those curves are unsure among O*, and any oxyhalides keep their footprints. Near or below the simulated amounts of N*, DFT's layers rebuild the face or react, so their saturation is unsure, and a real face may go on reacting.", "rev-vdW-DF2": 0.0, "r²SCAN+rVV10": 0.0, "optB88-vdW": 0.0, "RPBE": 0.0}, {"member": "MoOCl4", "note": "Near or below the simulated amounts of N*, DFT's layers rebuild the face or react, so their saturation is unsure, and a real face may go on reacting.", "rev-vdW-DF2": 0.0, "r²SCAN+rVV10": 0.0, "optB88-vdW": 0.0, "RPBE": 0.0}], "agreement": {"margin": 25.0, "all methods but RPBE": {"on_each_member's_sign": {"agree": 1, "disagree": 0, "too_close_to_tell": 15}, "on_each_pair's_order": {"agree": 15, "disagree": 0, "too_close_to_tell": 105}}, "all methods": {"on_each_member's_sign": {"agree": 1, "disagree": 0, "too_close_to_tell": 15}, "on_each_pair's_order": {"agree": 15, "disagree": 0, "too_close_to_tell": 105}}, "r²SCAN+rVV10 against rev-vdW-DF2": {"on_each_member's_sign": {"agree": 1, "disagree": 0, "too_close_to_tell": 15}, "on_each_pair's_order": {"agree": 15, "disagree": 0, "too_close_to_tell": 105}, "mean_difference": -3.12, "mean_absolute_difference_as_percent_of_the_mean_size": null, "mean_absolute_difference_in_changes_between_members_as_percent_of_their_mean_size": null}, "optB88-vdW against rev-vdW-DF2": {"on_each_member's_sign": {"agree": 1, "disagree": 0, "too_close_to_tell": 15}, "on_each_pair's_order": {"agree": 15, "disagree": 0, "too_close_to_tell": 105}, "mean_difference": -3.12, "mean_absolute_difference_as_percent_of_the_mean_size": null, "mean_absolute_difference_in_changes_between_members_as_percent_of_their_mean_size": null}, "RPBE against rev-vdW-DF2": {"on_each_member's_sign": {"agree": 1, "disagree": 0, "too_close_to_tell": 15}, "on_each_pair's_order": {"agree": 15, "disagree": 0, "too_close_to_tell": 105}, "mean_difference": 1.56, "mean_absolute_difference_as_percent_of_the_mean_size": null, "mean_absolute_difference_in_changes_between_members_as_percent_of_their_mean_size": null}}}]}